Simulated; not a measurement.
{"series": "Crystals of Cl, O and W", "what_changes": "the composition, and with it the structure", "about": "These values are gathered from the members' own records, and the series may have further members that aren't given here. A pair of members is compared in the methods that have both. The methods disagree on it if two put it in opposite orders, each by more than any stated margin, and it's otherwise too close to tell if one is within that margin. Signs are counted likewise. A percentage is null where the mean size is within the margin. Agreement between methods doesn't show that they're right.", "quantities": [{"quantity": "the static energy of formation from the elements, in eV an atom", "methods_and_checks": ["Plane-wave PAW DFT, with no Hubbard U or spin–orbit coupling. rev-vdW-DF2 made the structures, and the other functionals are single points on those. Each energy had a search for lower electronic states, and is extrapolated to no smearing. optB88-vdW is close kin to rev-vdW-DF2, so their agreement shows little, and RPBE has no dispersion, which leaves layered and molecular crystals strained or unbound. O is counted from the free molecule. Cl is counted from the free molecule. This sort of solid hasn't been checked against measurements here."], "members": [{"member": "WOCl4 in I4 (79)", "rev-vdW-DF2": -1.362, "r²SCAN+rVV10": -1.438, "optB88-vdW": -1.449, "RPBE": -1.123}, {"member": "WO2Cl2 in Pmc2_1 (26)", "rev-vdW-DF2": -1.736, "r²SCAN+rVV10": -1.798, "optB88-vdW": -1.822, "RPBE": -1.54}, {"member": "WOCl3 in P4_2/mnm (136)", "rev-vdW-DF2": -1.409, "r²SCAN+rVV10": -1.485, "optB88-vdW": -1.495, "RPBE": -1.15}], "agreement": {"margin": 0.01, "all methods": {"on_each_member's_sign": {"agree": 3, "disagree": 0}, "on_each_pair's_order": {"agree": 3, "disagree": 0}}, "r²SCAN+rVV10 against rev-vdW-DF2": {"on_each_member's_sign": {"agree": 3, "disagree": 0}, "on_each_pair's_order": {"agree": 3, "disagree": 0}, "mean_difference": -0.0713, "mean_absolute_difference_as_percent_of_the_mean_size": 4.7, "mean_absolute_difference_in_changes_between_members_as_percent_of_their_mean_size": 3.7}, "optB88-vdW against rev-vdW-DF2": {"on_each_member's_sign": {"agree": 3, "disagree": 0}, "on_each_pair's_order": {"agree": 3, "disagree": 0}, "mean_difference": -0.0863, "mean_absolute_difference_as_percent_of_the_mean_size": 5.7, "mean_absolute_difference_in_changes_between_members_as_percent_of_their_mean_size": 0.3}, "RPBE against rev-vdW-DF2": {"on_each_member's_sign": {"agree": 3, "disagree": 0}, "on_each_pair's_order": {"agree": 3, "disagree": 0}, "mean_difference": 0.231, "mean_absolute_difference_as_percent_of_the_mean_size": 15.4, "mean_absolute_difference_in_changes_between_members_as_percent_of_their_mean_size": 16.8}}}]}